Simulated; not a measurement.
{"title": "Diffusion of Na through MoP, as an interstitial", "series": ["Guests in MoP, between the sites", "Na in conducting borides, oxides and phosphides, between the sites"], "method": "Plane-wave PAW DFT in our DFT code, in a neutral periodic cell of the ideal crystal, of fixed size, at 0 K, with no zero-point energy or spin–orbit coupling. The learned potential PET-OMat-S 1.0 proposed starting structures, and gives none of the values. r²SCAN relaxed them with quicker settings: a 2×2×2 k-mesh, a smearing of 0.2 eV, coarser grids, larger cores for a host's late metals, and plane waves that fade out around 390 eV. r²SCAN's energies are single points at those structures, on a 5×5×5 mesh (interpolated from a coarser one) with that cutoff at 450 eV and a search for lower electronic and magnetic states, and are extrapolated from a smearing of 0.1 eV to none. PBEsol, RPBE and optB86b-vdW gave single points on the coarse mesh, with spin only where r²SCAN has moments and with those structures stretched to each one's own lattice, and take r²SCAN's correction for the mesh.", "search": "The potential found 7 forms and tried 32 paths between them. r²SCAN then made 11 relaxations, screened the saddles that could matter by single points, and made 3 climbing-image elastic bands, from bent starts. No saddle's vibrations were calculated. The search lets the guest push out a host atom that stays near, but adds no other defect to the ideal crystal. This is diffusion through the perfect lattice, while in a real film grain boundaries are often much faster.", "definitions": "The migration barrier is the highest saddle of the lowest path found on which the guest can travel without end, over the defect's lowest form. The highest saddle over the guest's own element is the solution energy plus the barrier. The guest comes from body-centred cubic Na. A relaxation volume is by how much the defect would swell the crystal at a fixed shape (which the bulk modulus also assumes), and directions are on the conventional cell's three axes.", "known_errors": "Interstitials' barriers in compounds haven't been checked against measurements. In tests, a final mesh 1.6 times as dense moved 9 barriers by 0.01 eV on average (0.4% of their size, and 0.03 eV at most), and 21 vacancies' formation energies by 0.03 eV on average (1.4% of their size, and 0.13 eV at most). Cells of twice the size moved 14 barriers by 0.09 eV on average (3.0% of their size, and 0.39 eV at most), and 12 vacancies' formation energies by 0.07 eV on average (2.3% of their size, and 0.29 eV at most). VASP in our DFT code's place moved 7 barriers by 0.01 eV on average (0.3% of their size, and 0.02 eV at most), and 4 vacancies' formation energies by 0.01 eV on average (0.3% of their size, and 0.02 eV at most). The search can miss a lower path or form. Of 53 routes that a test searched again, twice as hard and with other potentials, 4 ended with a saddle or a resting form over 0.1 eV lower, and 2 with one that much higher, by up to 23% of the barrier. ", "host": {"name": "MoP", "structure": "WC type", "space_group": "P-6m2 (187)", "r²SCAN lattice constants, Å": [3.236, 3.236, 3.181], "r²SCAN bulk modulus, GPa": 233, "supercell": "128 sites, at least 12.73 Å from their images", "formation energy, eV per atom": {"r²SCAN": -0.71, "PBEsol": -0.76, "RPBE": -0.63, "optB86b-vdW": -0.69}, "r²SCAN mean Bader charges, e": {"Mo": 0.81, "P": -0.81}, "r²SCAN chemical potentials, in eV from the pure elements'": {"Mo-rich": {"Mo": 0.0, "P": -1.41}, "P-rich": {"Mo": -1.41, "P": 0.0}}}, "values": {"migration barrier, eV": {"r²SCAN": 0.87, "PBEsol": 0.76, "RPBE": 0.72, "optB86b-vdW": 0.83}, "solution energy, eV": {"r²SCAN": 7.51, "PBEsol": 7.7, "RPBE": 7.63, "optB86b-vdW": 7.4}, "highest saddle over the guest's own element, eV": {"r²SCAN": 8.38, "PBEsol": 8.46, "RPBE": 8.35, "optB86b-vdW": 8.23}, "directions": "That barrier is for travel in all three dimensions.", "agreement": "r²SCAN, PBEsol, RPBE and optB86b-vdW put the migration barrier from 0.72 to 0.87 eV, a spread of 17% of r²SCAN's value."}, "rates": {"about": "Each is log₁₀ of a rate in s⁻¹, as ν exp(−E/kT) with that functional's energy. ν is 7.6 THz, the frequency in a sine-shaped well of the limiting hop's r²SCAN height, length and mass. That leaves out the entropy and the number of equivalent hops, which can add two or more decades, and an error of 0.1 eV is 0.75 decades at 400 °C.", "one interstitial's passages over the highest saddle": {"100 °C": {"r²SCAN": 1.2, "PBEsol": 2.6, "RPBE": 3.2, "optB86b-vdW": 1.7}, "400 °C": {"r²SCAN": 6.4, "PBEsol": 7.2, "RPBE": 7.5, "optB86b-vdW": 6.7}, "800 °C": {"r²SCAN": 8.8, "PBEsol": 9.3, "RPBE": 9.5, "optB86b-vdW": 9.0}}}, "the lowest form, in r²SCAN": {"form": "The guest lies off the sites, 1.87 Å from the nearest.", "guest's nearest atoms' distances, Å": {"P": [2.18, 2.18, 2.18], "Mo": [2.54, 2.54, 2.54, 2.54, 2.54, 2.54]}, "guest's Bader charge, e": 0.68, "guest's Bader volume, Å³": 5.0, "guest's moment, μB": 0.0, "relaxation volume, Å³": 16.7, "atoms around the guest (x y z from it, Å)": "P 1.88 1.09 0.00; P 0.00 -2.18 0.00; P -1.89 1.09 0.00; Mo 1.69 -0.98 1.62; Mo 0.00 1.96 1.62; Mo -1.69 -0.98 1.62; Mo 1.69 -0.98 -1.62; Mo 0.00 1.96 -1.62; Mo -1.69 -0.98 -1.62"}, "the highest saddle, in r²SCAN": {"on a hop in which": "an atom of P moves 1.51 Å", "that atom's nearest atoms' distances, Å": {"Na": [2.26], "Mo": [2.3, 2.3, 2.41, 2.41], "P": [2.48, 2.6]}, "guest's nearest atoms' distances, Å": {"P": [2.25, 2.26, 2.33], "Mo": [2.45, 2.45, 2.56, 2.56, 2.78, 2.78]}, "guest's Bader charge, e": 0.68, "guest's Bader volume, Å³": 5.4, "guest's moment, μB": 0.0, "relaxation volume, Å³": 17.8, "atoms around the guest (x y z from it, Å)": "P 2.11 0.79 0.00; P -2.25 0.21 0.00; P 0.32 -2.31 0.00; Mo 0.37 1.74 -1.68; Mo 0.37 1.74 1.69; Mo -1.42 -1.36 -1.64; Mo -1.42 -1.36 1.64; Mo 1.94 -1.19 -1.60; Mo 1.94 -1.19 1.60; P -1.30 0.68 -3.14; P -1.30 0.68 3.14; P 0.28 3.48 0.00"}, "path": {"about": "Energies here are r²SCAN's with the quicker settings, over form A, which is the lowest with the final ones. These hops can be repeated without end, and each round advances the guest by 3.24 Å along [0 1 0] on average.", "forms": {"A": {"energy, eV": 0.0, "form": "The guest lies off the sites, 1.87 Å from the nearest."}, "B": {"energy, eV": 0.4, "form": "The guest lies off the sites, 0.92 Å from the nearest. Empty or shared site: P (0.9 Å from the guest). An atom of P (2.3 Å from the guest) lies off the sites, 2.23 Å from an atom of P."}}, "hops": [{"from": "A", "to": "B", "in which": "an atom of P moves 1.51 Å", "top, eV": 0.84}, {"from": "B", "to": "B", "in which": "the guest moves 1.44 Å", "top, eV": 0.56}, {"from": "B", "to": "A", "in which": "an atom of P moves 1.51 Å", "top, eV": 0.84}]}, "run_times": ["r²SCAN relaxation of the perfect supercell, in our DFT code (128 atoms): 72 s on 16 vCPUs (AMD EPYC).", "r²SCAN single points at the full cutoff, on the fine mesh with a search for lower electronic states, and on the coarse mesh, in our DFT code (128 atoms): 1,116 s on 16 vCPUs (Intel Xeon).", "single points in PBEsol, RPBE, optB86b-vdW, in our DFT code (128 atoms): 131 s on 8 vCPUs (AMD EPYC).", "relaxations of a reference crystal or molecule in each functional, in our DFT code, 8 runs (1 to 8 atoms): 5 to 62 s each on 8 vCPUs (AMD EPYC).", "a search for forms and paths with the learned potential PET-OMat-S 1.0, which only proposes structures (129 atoms): 485 s on 8 vCPUs (AMD EPYC).", "a stretch of the search for the lowest path, which is many r²SCAN relaxations and elastic bands, in our DFT code (129 atoms): 122 s on one H100.", "r²SCAN single points at the full cutoff, on the fine mesh with a search for lower electronic states, and on the coarse mesh, in our DFT code, 4 runs (129 atoms): 36 to 52 s each on one H100.", "single points in PBEsol, RPBE, optB86b-vdW, in our DFT code (129 atoms): 23 s on one H100."]}